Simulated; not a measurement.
{"series": "The ideal strength of D0₂₂ NbAl3 in tension along [0 0 1], by pressure", "what_changes": "the hydrostatic pressure", "about": "These values are gathered from the members' own records, and the series may have further members that aren't given here. A pair of members is compared in the methods that have both. The methods disagree on it if two put it in opposite orders, each by more than any stated margin, and it's otherwise too close to tell if one is within that margin. Signs are counted likewise. A percentage is null where the mean size is within the margin. Agreement between methods doesn't show that they're right.", "quantities": [{"quantity": "the peak stress, in GPa", "methods_and_checks": [{"for": ["-2 GPa", "4 GPa", "8 GPa"], "about": "The ideal strength is the first peak of the true stress against the engineering strain, along a path that keeps the cell's periodicity and the symmetry that the load leaves. It is an upper bound for a crystal with no defects, and real ones usually fail far below it. Each functional followed its own path in VASP 6.6.1 (a patched build). Values of this sort haven't been checked against measurements."}, {"for": ["0 GPa"], "about": "The ideal strength is the first peak of the true stress against the engineering strain, along a path that keeps the cell's periodicity and the symmetry that the load leaves. It is an upper bound for a crystal with no defects, and real ones usually fail far below it. Each functional followed its own path in VASP 6.6.1 (a patched build). On the cases calculated so far, the main method missed its check against published measurements, most of them taken from abstracts or at second hand: the limit in tension should be at least the strength of the best whiskers, nanowires and sheets, and was 2.4 times that at the median of 31 axes. But it was over 10% below in 5, mostly fcc metals along [1 1 0], whose measurements are themselves doubtful. Over all, the order was right in 84% of the pairs whose measurements differ by over 30%."}], "members": [{"member": "-2 GPa", "note": "In r²SCAN the path becomes unstable at about 15.8% strain and 27.5 GPa, which is 90% of its highest stress, by a soft phonon at q = (0.5, 0.5, 0). Beyond that the crystal would leave this path. It may fail there, or turn into a less symmetric form that carries more, which wasn't followed.", "r2SCAN": 30.4, "PBEsol": 29.3, "RPBE": 26.0}, {"member": "0 GPa", "note": "In r²SCAN the path becomes unstable at about 16.3% strain and 29.5 GPa, which is 90% of its highest stress, by a soft phonon at q = (0.5, 0.5, 0). Beyond that the crystal would leave this path. It may fail there, or turn into a less symmetric form that carries more, which wasn't followed.", "r2SCAN": 32.7, "PBEsol": 31.5, "RPBE": 28.2}, {"member": "4 GPa", "note": "In r²SCAN the path becomes unstable at about 17.1% strain and 33.5 GPa, which is 90% of its highest stress, by a soft phonon at q = (0.5, 0.5, 0). Beyond that the crystal would leave this path. It may fail there, or turn into a less symmetric form that carries more, which wasn't followed.", "r2SCAN": 37.1, "PBEsol": 35.9, "RPBE": 32.6}, {"member": "8 GPa", "note": "In r²SCAN the path becomes unstable at about 17.5% strain and 37.2 GPa, which is 90% of its highest stress, by a soft phonon at q = (0.5, 0.5, 0). Beyond that the crystal would leave this path. It may fail there, or turn into a less symmetric form that carries more, which wasn't followed.", "r2SCAN": 41.5, "PBEsol": 40.3, "RPBE": 36.9}], "agreement": {"margin": 0.2, "all methods": {"on_each_member's_sign": {"agree": 4, "disagree": 0}, "on_each_pair's_order": {"agree": 6, "disagree": 0}}, "PBEsol against r2SCAN": {"on_each_member's_sign": {"agree": 4, "disagree": 0}, "on_each_pair's_order": {"agree": 6, "disagree": 0}, "mean_difference": -1.18, "mean_absolute_difference_as_percent_of_the_mean_size": 3.3, "mean_absolute_difference_in_changes_between_members_as_percent_of_their_mean_size": 0.8}, "RPBE against r2SCAN": {"on_each_member's_sign": {"agree": 4, "disagree": 0}, "on_each_pair's_order": {"agree": 6, "disagree": 0}, "mean_difference": -4.5, "mean_absolute_difference_as_percent_of_the_mean_size": 12.7, "mean_absolute_difference_in_changes_between_members_as_percent_of_their_mean_size": 1.6}}}, {"quantity": "the strain at the peak, in per cent", "methods_and_checks": [{"for": ["-2 GPa", "4 GPa", "8 GPa"], "about": "The ideal strength is the first peak of the true stress against the engineering strain, along a path that keeps the cell's periodicity and the symmetry that the load leaves. It is an upper bound for a crystal with no defects, and real ones usually fail far below it. Each functional followed its own path in VASP 6.6.1 (a patched build). Values of this sort haven't been checked against measurements."}, {"for": ["0 GPa"], "about": "The ideal strength is the first peak of the true stress against the engineering strain, along a path that keeps the cell's periodicity and the symmetry that the load leaves. It is an upper bound for a crystal with no defects, and real ones usually fail far below it. Each functional followed its own path in VASP 6.6.1 (a patched build). On the cases calculated so far, the main method missed its check against published measurements, most of them taken from abstracts or at second hand: the limit in tension should be at least the strength of the best whiskers, nanowires and sheets, and was 2.4 times that at the median of 31 axes. But it was over 10% below in 5, mostly fcc metals along [1 1 0], whose measurements are themselves doubtful. Over all, the order was right in 84% of the pairs whose measurements differ by over 30%."}], "members": [{"member": "-2 GPa", "note": "In r²SCAN the path becomes unstable at about 15.8% strain and 27.5 GPa, which is 90% of its highest stress, by a soft phonon at q = (0.5, 0.5, 0). Beyond that the crystal would leave this path. It may fail there, or turn into a less symmetric form that carries more, which wasn't followed.", "r2SCAN": 25.0, "PBEsol": 25.0, "RPBE": 22.5}, {"member": "0 GPa", "note": "In r²SCAN the path becomes unstable at about 16.3% strain and 29.5 GPa, which is 90% of its highest stress, by a soft phonon at q = (0.5, 0.5, 0). Beyond that the crystal would leave this path. It may fail there, or turn into a less symmetric form that carries more, which wasn't followed.", "r2SCAN": 25.0, "PBEsol": 25.0, "RPBE": 25.0}, {"member": "4 GPa", "note": "In r²SCAN the path becomes unstable at about 17.1% strain and 33.5 GPa, which is 90% of its highest stress, by a soft phonon at q = (0.5, 0.5, 0). Beyond that the crystal would leave this path. It may fail there, or turn into a less symmetric form that carries more, which wasn't followed.", "r2SCAN": 25.0, "PBEsol": 27.5, "RPBE": 25.0}, {"member": "8 GPa", "note": "In r²SCAN the path becomes unstable at about 17.5% strain and 37.2 GPa, which is 90% of its highest stress, by a soft phonon at q = (0.5, 0.5, 0). Beyond that the crystal would leave this path. It may fail there, or turn into a less symmetric form that carries more, which wasn't followed.", "r2SCAN": 27.5, "PBEsol": 27.5, "RPBE": 27.5}], "agreement": {"margin": 2.0, "all methods": {"on_each_member's_sign": {"agree": 4, "disagree": 0}, "on_each_pair's_order": {"agree": 2, "disagree": 0, "too_close_to_tell": 4}}, "PBEsol against r2SCAN": {"on_each_member's_sign": {"agree": 4, "disagree": 0}, "on_each_pair's_order": {"agree": 2, "disagree": 0, "too_close_to_tell": 4}, "mean_difference": 0.625, "mean_absolute_difference_as_percent_of_the_mean_size": 2.4, "mean_absolute_difference_in_changes_between_members_as_percent_of_their_mean_size": null}, "RPBE against r2SCAN": {"on_each_member's_sign": {"agree": 4, "disagree": 0}, "on_each_pair's_order": {"agree": 3, "disagree": 0, "too_close_to_tell": 3}, "mean_difference": -0.625, "mean_absolute_difference_as_percent_of_the_mean_size": 2.4, "mean_absolute_difference_in_changes_between_members_as_percent_of_their_mean_size": null}}}]}